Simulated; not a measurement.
{"formula": "Ca3Ir(CN)3", "space_group": "P6_3/m", "property": "phonon spectrum", "method": {"name": "harmonic phonons by finite displacements in r²SCAN", "program": "The DFT code for the forces and phonopy 4.13 for the interpolation, with our own scripts for the force constants and sums", "known_error": "In our tests of r²SCAN on insulators without moments, the highest optical frequency at Γ, without any longitudinal shift, was typically 1.3% from the measured one (91 crystals) and the entropy at 298 K 1.2% (62), with nine in ten within about 6 and 4%, but one soft polar mode was 30% too low."}, "notes": ["The force constants are from frozen waves at 4 distinct wavevectors, on a superlattice that is at least 10 Å across.", "The LO–TO splitting is from Born charges and ε∞ found by perturbation theory with r²SCAN.", "The sums over the modes are given whether or not the crystal survives to each temperature, and leave out anharmonicity and thermal expansion.", "An instability between the calculated wavevectors could be missed, as could a weak one to a uniform strain.", "The Debye temperature is that of a Debye spectrum with the same mean frequency, and can lie far from the usual one, which rests on the sound waves.", "Wavevectors q are in the reciprocal axes of the conventional cell.", "The values leave out spin–orbit coupling."], "caution": "Some of these results are doubtful; see the notes after them.", "values": {"has_imaginary_modes": false, "highest_frequency_cm-1": 1817, "optical_frequencies_at_gamma_cm-1": [56, 56, 72, 93, 108, 108, 109, 110, 110, 110, 111, 111, 136, 151, 151, 167, 167, 182, 183, 187, 187, 233, 233, 241, 242, 242, 250, 264, 264, 264, 277, 277, 285, 408, 420, 503, 503, 514, 514, 546, 546, 551, 551, 586, 586, 586, 586, 595, 600, 601, 602, 1704, 1704, 1751, 1751, 1804, 1814], "frequencies_at_zone_boundary_cm-1": {"M": [38, 50, 51, 54, 74, 82, 86, 96, 103, 108, 109, 111, 115, 116, 125, 139, 152, 159, 165, 170, 174, 183, 185, 212, 230, 236, 237, 246, 256, 257, 263, 268, 275, 279, 288, 295, 414, 417, 497, 508, 513, 514, 546, 547, 549, 551, 586, 586, 590, 591, 598, 600, 604, 605, 1705, 1708, 1749, 1793, 1814, 1816], "A": [63, 63, 63, 63, 83, 83, 99, 99, 99, 99, 99, 99, 151, 151, 168, 168, 168, 168, 206, 206, 206, 206, 217, 217, 226, 226, 226, 226, 253, 253, 272, 272, 272, 272, 304, 304, 413, 413, 510, 510, 510, 510, 541, 541, 541, 541, 585, 585, 585, 585, 599, 599, 612, 612, 1721, 1721, 1721, 1721, 1792, 1792], "L": [66, 66, 80, 80, 85, 85, 94, 94, 99, 99, 104, 104, 151, 151, 168, 168, 172, 172, 203, 203, 207, 207, 217, 217, 227, 227, 240, 240, 253, 253, 270, 270, 272, 272, 298, 298, 415, 415, 504, 504, 511, 511, 541, 541, 542, 542, 586, 586, 588, 588, 602, 602, 611, 611, 1721, 1721, 1734, 1734, 1789, 1789]}, "dispersion_cm-1": {"(ζ, 0, 0)": {"ζ = 0": [0, 0, 0, 56, 56, 72, 93, 108, 108, 109, 110, 110, 110, 111, 114, 137, 151, 151, 167, 180, 182, 183, 187, 187, 233, 233, 241, 242, 250, 264, 264, 264, 277, 277, 285, 306, 408, 420, 503, 513, 514, 514, 546, 546, 551, 551, 586, 586, 586, 595, 598, 600, 601, 602, 1704, 1704, 1751, 1804, 1808, 1814], "ζ = 1/4*": [9, 26, 48, 61, 69, 70, 91, 92, 104, 108, 109, 112, 114, 117, 121, 137, 152, 155, 164, 175, 178, 181, 187, 206, 227, 233, 240, 245, 252, 262, 263, 264, 276, 278, 287, 302, 409, 420, 499, 510, 514, 514, 546, 546, 550, 551, 582, 585, 589, 596, 596, 602, 603, 605, 1704, 1706, 1750, 1798, 1810, 1817], "ζ = 1/2": [38, 50, 51, 54, 74, 82, 86, 96, 103, 108, 109, 111, 115, 116, 125, 139, 152, 159, 165, 170, 174, 183, 185, 212, 230, 236, 237, 246, 256, 257, 263, 268, 275, 279, 288, 295, 414, 417, 497, 508, 513, 514, 546, 547, 549, 551, 586, 586, 590, 591, 598, 600, 604, 605, 1705, 1708, 1749, 1793, 1814, 1816]}, "(ζ, ζ, 0)": {"ζ = 0": [0, 0, 0, 56, 56, 72, 93, 108, 108, 109, 110, 110, 110, 111, 114, 137, 151, 151, 167, 180, 182, 183, 187, 187, 233, 233, 241, 242, 250, 264, 264, 264, 277, 277, 285, 306, 408, 420, 503, 513, 514, 514, 546, 546, 551, 551, 586, 586, 586, 595, 598, 600, 601, 602, 1704, 1704, 1751, 1804, 1808, 1814], "ζ = 1/3*": [54, 57, 57, 58, 58, 69, 98, 100, 100, 109, 109, 109, 118, 118, 119, 140, 160, 160, 167, 167, 168, 177, 196, 196, 226, 226, 246, 257, 259, 259, 265, 277, 277, 278, 278, 288, 415, 415, 496, 508, 513, 513, 545, 549, 549, 551, 586, 588, 588, 591, 599, 599, 605, 605, 1705, 1727, 1727, 1794, 1816, 1816], "ζ = 1/2": [38, 50, 51, 54, 74, 82, 86, 96, 103, 108, 109, 111, 115, 116, 125, 139, 152, 159, 165, 170, 174, 183, 185, 212, 230, 236, 237, 246, 256, 257, 263, 268, 275, 279, 288, 295, 414, 417, 497, 508, 513, 514, 546, 547, 549, 551, 586, 586, 590, 591, 598, 600, 604, 605, 1705, 1708, 1749, 1793, 1814, 1816]}, "(0, 0, ζ)": {"ζ = 0": [0, 0, 0, 56, 56, 72, 93, 108, 108, 109, 110, 110, 111, 111, 119, 137, 151, 151, 167, 167, 182, 183, 187, 187, 233, 233, 241, 242, 242, 264, 264, 264, 277, 277, 285, 351, 408, 420, 503, 503, 514, 514, 546, 546, 551, 551, 586, 586, 586, 586, 600, 601, 602, 605, 1704, 1704, 1751, 1751, 1804, 1814], "ζ = 1/4*": [39, 39, 59, 59, 76, 77, 93, 99, 99, 106, 106, 107, 129, 151, 151, 159, 160, 171, 171, 178, 178, 184, 184, 228, 232, 232, 233, 233, 243, 261, 271, 271, 277, 277, 281, 338, 409, 418, 505, 505, 513, 513, 543, 543, 547, 547, 585, 585, 585, 585, 600, 600, 607, 609, 1708, 1708, 1741, 1741, 1797, 1804], "ζ = 1/2": [63, 63, 63, 63, 83, 83, 99, 99, 99, 99, 99, 99, 151, 151, 168, 168, 168, 168, 206, 206, 206, 206, 217, 217, 226, 226, 226, 226, 253, 253, 272, 272, 272, 272, 304, 304, 413, 413, 510, 510, 510, 510, 541, 541, 541, 541, 585, 585, 585, 585, 599, 599, 612, 612, 1721, 1721, 1721, 1721, 1792, 1792]}}, "density_of_states": {"bin_width_cm-1": 100, "percent_of_modes": [14, 22, 22, 1, 4, 20, 6, 0, 0, 0, 0, 0, 0, 0, 0, 0, 0, 8, 2]}, "mean_frequency_cm-1": 442, "mean_frequency_by_element_cm-1": {"Ca": 176, "Ir": 136, "C": 730, "N": 521}, "debye_temperature_of_the_mean_frequency_K": 848, "widest_gap_cm-1": 1092, "branch_groups": [{"branches": 36, "range_cm-1": [0, 351], "kinetic_energy_percent": {"Ca": 49, "N": 30, "Ir": 15}}, {"branches": 2, "range_cm-1": [408, 420], "kinetic_energy_percent": {"C": 76, "N": 21}}, {"branches": 4, "range_cm-1": [496, 515], "kinetic_energy_percent": {"C": 77, "N": 16}}, {"branches": 4, "range_cm-1": [541, 551], "kinetic_energy_percent": {"C": 85, "N": 12}}, {"branches": 8, "range_cm-1": [582, 612], "kinetic_energy_percent": {"C": 52, "N": 42}}, {"branches": 6, "range_cm-1": [1704, 1817], "kinetic_energy_percent": {"C": 59, "N": 41}}], "zero_point_energy_meV_per_atom": 82.2, "vibrational_free_energy_meV_per_atom": {"50 K": 82, "100 K": 79, "200 K": 68, "298 K": 48, "600 K": -46, "1000 K": -223}, "vibrational_entropy_J_per_K_mol_atoms": {"50 K": 2.2, "100 K": 6.9, "200 K": 15.5, "298 K": 22.3, "600 K": 36.5, "1000 K": 48.1}, "isochoric_heat_capacity_J_per_K_mol_atoms": {"50 K": 4.3, "100 K": 9.5, "200 K": 15.4, "298 K": 18.4, "600 K": 21.9, "1000 K": 23.5}, "isochoric_specific_heat_at_298_K_J_per_g_K": 0.471, "mean_on_site_force_constant_N_per_m": {"Ca": 92, "Ir": 468, "C": 572, "N": 443}, "rms_displacement_along_one_axis_at_298_K_Å": null, "rms_displacement_along_one_axis_at_0_K_Å": null, "rms_displacement_by_axis_at_298_K_Å": null}, "structure": {"cell": {"a": 8.564, "c": 5.067}, "sites": [["Ca", "6h", 0.3566, 0.0626, 0.25], ["Ir", "2c", "1/3", "2/3", 0.25], ["C", "6h", 0.1353, 0.7044, 0.25], ["N", "6h", 0.0185, 0.748, 0.25]], "relaxed_in": "r²SCAN", "starting_structure": "a guess, made by putting other elements into a known structure and scaling its cell"}, "ground_state": {"method": "r²SCAN", "program": "dft", "energy_above_hull_meV_per_atom": 13, "magnetic_order": "none"}, "notes_on_the_results": {"notes": ["No mode is imaginary at the wavevectors that were calculated. Between them the interpolation dips to 12i cm⁻¹ in a few modes, which is probably its own error. Calculated directly at q = (1/6, 0, 0), where it gave 10i, the lowest mode is 16 cm⁻¹.", "The optical frequencies at Γ are without the shift of the longitudinal modes, which takes none above the highest.", "The zone's boundary is listed only where a wave doubles the cell. The softest mode there has 48% of its kinetic energy on Ir and 38% on Ca, and moves the atoms mostly perpendicular to c. Ca moves furthest.", "The displacements are unsettled and may be far off, and the sums at 50 to 200 K are less sure than the rest, since they rest on the longest waves, which the interpolation makes too soft.", "The dispersion's lines are in the reciprocal axes of the conventional cell, and run from Γ up to the wave that doubles the primitive cell. A point with * is interpolated, which is least sure for the lowest branches, and can make a real mode imaginary. At ζ = 0 the longitudinal modes have their shift for that direction. Here the interpolation may well make the lowest modes too soft.", "The remaining notes are on the crystal's structure and ground state.", "At its size, the gap in r²SCAN is typically 20 to 40% too narrow, by our tests, and can be under half the real one."]}, "run_times": {"this_property": ["r²SCAN single point, 77 runs: from 14 s (20 atoms, 288 k-points) to 4.3 min (120 atoms, 40 k-points) on 16 vCPUs (AMD EPYC), summing to 2.3 h.", "r²SCAN DFPT permittivity and Born charges with their ground state (20 atoms, 96 k-points, further k-points of its own for the field's response): 22 s on 16 vCPUs (AMD EPYC).", "phonopy, phonon spectrum and thermal properties from given force constants (20 atoms): 5 s on 4 vCPUs (AMD EPYC).", "phonopy, phonon density of states from given force constants (20 atoms): 3 s on 4 vCPUs (AMD EPYC).", "phonopy, phonon dispersion from given force constants (20 atoms): 2 s on 4 vCPUs (AMD EPYC).", "Together these used 37 vCPU-hours."]}}